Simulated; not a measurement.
{"property": "how strain changes a point defect's energies", "host": "β-Ga2O3", "formula": "Ga2O3", "defect": "Ca on a site of Ga", "symbol": "Ca_Ga", "method": "Plane-wave PAW DFT, in a supercell of 170 sites with one k-point away from Γ, Gaussian smearing of 0.01 eV and no symmetry, at 0 K and without vibrations, dispersion or spin–orbit coupling. Each charge starts from its own lowest site, structure and spin, which a search of many sites, rebonded shapes and random moves had found in r²SCAN and HSE06, without strain and with an older build. HSE06 relaxed the atoms to 0.005 eV/Å without strain, and to 0.01 at each strain of the series. DD-r²SCAN, r²SCAN and HSEsol each moved the atoms again, without strain. Each method has its own lattice and elastic constants, and its cutoff's middle is 510 eV in HSE06, 570 eV in DD-r²SCAN, 570 eV in r²SCAN and 570 eV in HSEsol. DD-r²SCAN is a dielectric-dependent global hybrid on r²SCAN, whose 26.5% of exact exchange is the inverse of r²SCAN's optical permittivity. G₀W₀ gives only the slope of the host's gap, on r²SCAN's orbitals and lattice and among 4×2×2 k-points, and warned that its gap or screening isn't converged. Each relaxed cell was searched for lower electronic states, with an open shell's net spin held. A strained one starts from the unstrained structure and magnetic order, so another form may come lower under strain. Dipoles come from the stress less the perfect supercell's, averaged over the defect's own symmetry. Charged formation energies have Kumagai and Oba's correction, with r²SCAN's static permittivity and its slope in the strain. Their dipoles take the band edge's own slope, in place of the program's estimated offset.", "known_error": "Against measurements, and as a share of their mean size, HSE06 missed the volumes of 12 dopants in Si, Ge, GaAs and diamond by 20% on average, the pressure shifts of 16 levels in Si, Ge, GaAs and InP by 19%, and the traceless dipoles of 6 defects in Si and diamond by 26%, with every clear sign right. Most of those levels' shifts are largely the band's own. No other host was checked, and so no oxide or nitride.", "definitions": "Strain and stress are positive in tension. The conventional cell's a lies along x and its b in the plane of x and y, and tensors are listed as xx, yy, zz, yz, xz and xy. The elastic dipole is minus the formation energy's slope in the strain, with the atoms' chemical potentials fixed. The relaxation volume is that energy's slope in the pressure, where 1 Å³ is 6.24 meV/GPa. It's the crystal's change of volume at a fixed number of sites. An atom's listed neighbours are only its nearest, and may leave out bonds that are over about a tenth longer. A charged defect's values depend on where its electrons go, and have the Fermi level tied to the valence band's top unless they name the conduction band. Where a strain splits either edge, dipoles and slopes take its mean, while the series takes the highest valence state and the lowest conduction one. Under biaxial strain the crystal is a film on the named plane with a free face, and under uniaxial stress a bar along the named direction with free sides, both by linear elasticity. The values hold only for the printed form and its copies under the host's symmetry. Any form on an unlike site or along an unlike bond wasn't strained, though it can lie close in energy and have slopes of the other sign.", "notes": ["All the methods share a supercell and k-point that needn't have the host's symmetry. Where an unpaired electron has nearly equal orbitals to choose from, that can pick one or turn the dipole.", "r²SCAN has no value for the charge +1, since a carrier spread over the supercell.", "At a biaxial strain of -2% in HSE06, the charge +1 may have changed its form, as an atom moved 0.22 Å and its spin moved.", "r²SCAN has no value for the charge 0, since its spin was shared out differently."], "host_crystal": {"space_group": "C2/m", "a_b_c_Å": {"HSE06": [12.279, 3.042, 5.808], "DD-r²SCAN": [12.163, 3.017, 5.77], "r²SCAN": [12.256, 3.04, 5.809], "HSEsol": [12.166, 3.019, 5.764]}, "β_in_HSE06_degrees": 103.8, "volume_per_atom_Å3": {"HSE06": 10.53, "DD-r²SCAN": 10.28, "r²SCAN": 10.51, "HSEsol": 10.28}, "bulk_modulus_GPa": {"HSE06": 181, "DD-r²SCAN": 197, "r²SCAN": 181, "HSEsol": 190}, "elastic_constants_in_HSE06_GPa": {"C11": 246, "C12": 127, "C13": 135, "C15": -19, "C22": 357, "C23": 81, "C25": 14, "C33": 358, "C35": 8, "C44": 52, "C46": 18, "C55": 76, "C66": 99}, "band_gap_eV": {"HSE06": 4.19, "DD-r²SCAN": 5.74, "r²SCAN": 3.02, "HSEsol": 4.31}, "gap_under_pressure_meV_per_GPa": {"HSE06": 46.3, "DD-r²SCAN": 44.7, "r²SCAN": 45.0, "HSEsol": 44.4, "G₀W₀": 53.8}, "dipole_to_add_per_unit_charge_for_the_conduction_band_in_HSE06_eV": [8.4, 7.8, 9.0, 0.0, -0.6, 0.0]}, "states": [{"charge": 1, "net_spin_μB": 2, "structure_in_HSE06": {"point_group_within_0.04_Å": "1", "in_words": "One Ca has 6 O at 2.16 to 2.31 Å and 1 Ga at 3.09 Å, and lies on a site of Ga, which in the perfect crystal has 6 neighbours at a mean 2.00 Å. The host's other largest moves are O by 0.43 Å, O by 0.33 Å and O by 0.32 Å. The largest moments, in μB, are 0.78 on O, 0.53 on O and 0.37 on O.", "nearest_atoms_Å": ["Ca 0.00 0.00 0.00", "O 0.41 1.77 -1.17", "O 2.03 -0.05 0.88", "O -2.24 -0.03 -0.04", "O -0.17 1.66 1.56", "O 0.38 -1.89 -1.27", "O -0.17 -1.73 1.53", "Ga -0.04 3.08 0.11", "O -2.46 -0.02 2.27"]}, "Bader_charges_and_volumes_in_HSE06": "Ca +1.59 e and 10.6 Å³; the perfect host's Ga +2.01 e and 7.7 Å³; the perfect host's O -1.34 e and 12.4 Å³", "elastic_dipole_eV": {"HSE06": [17.3, 19.3, 8.7, -1.3, 1.0, 0.1], "DD-r²SCAN": [16.7, 21.4, 12.6, -1.2, 1.5, -0.1], "HSEsol": [13.5, 17.5, 5.7, -1.7, 1.0, 1.8]}, "relaxation_volume_Å3": {"HSE06": 13.8, "DD-r²SCAN": 13.8, "HSEsol": 10.6}, "relaxation_volume_with_the_Fermi_level_at_the_conduction_band_Å3": {"HSE06": 21.2, "DD-r²SCAN": 21.0, "HSEsol": 17.7}, "slopes_of_the_formation_energy": {"meV_per_%_of_biaxial_strain": {"(0 0 1)": {"HSE06": -314, "DD-r²SCAN": -304, "HSEsol": -275}}, "meV_per_%_of_strain_under_uniaxial_stress": {"[1 0 0]": {"HSE06": -92, "DD-r²SCAN": -70, "HSEsol": -71}}}}, {"charge": 0, "net_spin_μB": 1, "structure_in_HSE06": {"point_group_within_0.04_Å": "1", "in_words": "One Ca has 6 O at 2.15 to 2.32 Å and 1 Ga at 3.06 Å, and lies on a site of Ga, which in the perfect crystal has 6 neighbours at a mean 2.00 Å. The host's other largest moves are O by 0.38 Å and O by 0.31 Å. The largest moments, in μB, are 0.80 on O.", "nearest_atoms_Å": ["Ca 0.00 0.00 0.00", "O -2.12 -0.04 -0.36", "O 0.49 1.74 -1.22", "O 2.09 -0.06 0.83", "O -0.10 1.67 1.53", "O -0.11 -1.74 1.51", "O 0.40 -1.87 -1.32", "Ga 0.03 3.06 0.05"]}, "Bader_charges_and_volumes_in_HSE06": "Ca +1.59 e and 10.5 Å³", "elastic_dipole_eV": {"HSE06": [14.1, 17.3, 14.4, -1.2, 2.0, 0.0], "DD-r²SCAN": [15.2, 18.8, 15.4, -1.2, 2.0, 0.0], "HSEsol": [11.1, 15.8, 11.8, -1.7, 2.0, 1.6]}, "relaxation_volume_Å3": {"HSE06": 13.4, "DD-r²SCAN": 13.3, "HSEsol": 10.7}, "slopes_of_the_formation_energy": {"meV_per_%_of_biaxial_strain": {"(0 0 1)": {"HSE06": -230, "DD-r²SCAN": -247, "HSEsol": -198}}, "meV_per_%_of_strain_under_uniaxial_stress": {"[1 0 0]": {"HSE06": -51, "DD-r²SCAN": -55, "HSEsol": -35}}}}, {"charge": -1, "net_spin_μB": 0, "structure_in_HSE06": {"point_group_within_0.1_Å": "m", "in_words": "One Ca has 6 O at 2.16 to 2.31 Å and 2 Ga at 3.09 Å, and lies on a site of Ga, which in the perfect crystal has 6 neighbours at a mean 2.00 Å. The host's other largest moves are O by 0.32 Å and O by 0.32 Å.", "nearest_atoms_Å": ["Ca 0.00 0.00 0.00", "O -2.14 0.00 -0.31", "O 0.49 1.78 -1.20", "O 0.49 -1.78 -1.19", "O 2.08 0.00 0.89", "O -0.11 -1.70 1.57", "O -0.11 1.70 1.56", "Ga 0.02 -3.08 0.09", "Ga 0.02 3.09 0.08"]}, "Bader_charges_and_volumes_in_HSE06": "Ca +1.58 e and 10.3 Å³", "elastic_dipole_eV": {"HSE06": [13.9, 16.6, 13.0, 0.0, 0.5, 0.0], "DD-r²SCAN": [14.6, 17.9, 14.0, 0.0, 0.2, 0.0], "r²SCAN": [13.8, 16.7, 12.7, 0.0, 0.4, 0.0], "HSEsol": [13.7, 16.7, 13.1, 0.0, 0.3, 0.0]}, "relaxation_volume_Å3": {"HSE06": 12.8, "DD-r²SCAN": 12.5, "r²SCAN": 12.7, "HSEsol": 12.2}, "relaxation_volume_with_the_Fermi_level_at_the_conduction_band_Å3": {"HSE06": 5.4, "DD-r²SCAN": 5.4, "r²SCAN": 5.5, "HSEsol": 5.1}, "slopes_of_the_formation_energy": {"meV_per_%_of_biaxial_strain": {"(0 0 1)": {"HSE06": -226, "DD-r²SCAN": -238, "r²SCAN": -226, "HSEsol": -222}}, "meV_per_%_of_strain_under_uniaxial_stress": {"[1 0 0]": {"HSE06": -50, "DD-r²SCAN": -50, "r²SCAN": -49, "HSEsol": -48}}}}], "levels": [{"transition": "(+1/0)", "above_the_valence_band_eV": {"HSE06": 0.46, "DD-r²SCAN": 1.11, "HSEsol": 0.48}, "growth_of_its_distance_from_the_valence_band_meV_per_GPa": {"HSE06": -2, "DD-r²SCAN": -3, "HSEsol": 1}, "growth_of_its_distance_from_the_conduction_band_meV_per_GPa": {"HSE06": 48, "DD-r²SCAN": 48, "HSEsol": 44}}, {"transition": "(0/-1)", "above_the_valence_band_eV": {"HSE06": 0.77, "DD-r²SCAN": 1.53, "HSEsol": 0.7}, "growth_of_its_distance_from_the_valence_band_meV_per_GPa": {"HSE06": -4, "DD-r²SCAN": -5, "HSEsol": 9}, "growth_of_its_distance_from_the_conduction_band_meV_per_GPa": {"HSE06": 50, "DD-r²SCAN": 50, "HSEsol": 35}}], "agreement_of_the_methods": "Each of the defect's volumes and slopes has 3 to 4 methods. Of the 14 that aren't close to zero, they differ on the sign of 1 (the shift of (0/-1) from the valence band), and their range is a median 18% of the largest size. They differ on the order of the charges' volumes.", "series_in_HSE06": {"hydrostatic_pressure": {"volume_change_%": [-1.5, 0.0, 1.5], "pressure_GPa": [2.8, 0.0, -2.63], "band_gap_eV": [4.316, 4.19, 4.065], "charge_+1": {"change_in_formation_energy_meV": [203, 0, -236], "the_same_at_the_conduction_band_meV": [329, 0, -361], "mean_distance_from_Ca_to_its_6_nearest_O_Å": [2.255, 2.254, 2.263]}, "charge_0": {"change_in_formation_energy_meV": [224, 0, -229], "mean_distance_from_Ca_to_its_6_nearest_O_Å": [2.237, 2.247, 2.257]}, "charge_-1": {"change_in_formation_energy_meV": [217, 0, -216], "mean_distance_from_Ca_to_its_6_nearest_O_Å": [2.231, 2.242, 2.253]}, "(+1/0)_above_the_valence_band_eV": [0.477, 0.455, 0.462], "(0/-1)_above_the_valence_band_eV": [0.762, 0.769, 0.782]}, "biaxial_strain_on_(0 0 1)": {"strain_%": [-2.0, -1.0, 0.0, 1.0, 2.0], "stress_GPa": [-7.17, -3.62, 0.0, 3.62, 7.17], "volume_change_per_unit_strain": 1.39, "band_gap_eV": [4.386, 4.293, 4.19, 4.038, 3.861], "rise_of_the_valence_top_beyond_its_mean_slope_meV": [-2, -1, 0, 41, 98], "charge_+1": {"change_in_formation_energy_meV": [522, 284, 0, -279, -554], "the_same_at_the_conduction_band_meV": [718, 387, 0, -431, -883], "mean_distance_from_Ca_to_its_6_nearest_O_Å": [2.243, 2.252, 2.254, 2.266, 2.278]}, "charge_0": {"change_in_formation_energy_meV": [437, 226, 0, -233, -472], "mean_distance_from_Ca_to_its_6_nearest_O_Å": [2.23, 2.235, 2.247, 2.259, 2.271]}, "charge_-1": {"change_in_formation_energy_meV": [435, 223, 0, -271, -565], "mean_distance_from_Ca_to_its_6_nearest_O_Å": [2.219, 2.23, 2.242, 2.255, 2.268]}, "(+1/0)_above_the_valence_band_eV": [0.37, 0.397, 0.455, 0.501, 0.538], "(0/-1)_above_the_valence_band_eV": [0.767, 0.766, 0.769, 0.731, 0.676]}, "uniaxial_stress_along_[1 0 0]": {"strain_%": [-1.0, 0.0, 1.0], "stress_GPa": [-1.6, 0.0, 1.59], "volume_change_per_unit_strain": 0.39, "band_gap_eV": [4.221, 4.19, 4.157], "charge_+1": {"change_in_formation_energy_meV": [87, 0, -91], "the_same_at_the_conduction_band_meV": [117, 0, -124], "mean_distance_from_Ca_to_its_6_nearest_O_Å": [2.254, 2.254, 2.255]}, "charge_0": {"change_in_formation_energy_meV": [51, 0, -51], "mean_distance_from_Ca_to_its_6_nearest_O_Å": [2.245, 2.247, 2.249]}, "charge_-1": {"change_in_formation_energy_meV": [50, 0, -52], "mean_distance_from_Ca_to_its_6_nearest_O_Å": [2.24, 2.242, 2.244]}, "(+1/0)_above_the_valence_band_eV": [0.42, 0.455, 0.495], "(0/-1)_above_the_valence_band_eV": [0.768, 0.769, 0.768]}}, "run_times": ["HSE06 relaxation and search for lower states of the perfect supercell, in the DFT code (170 atoms): 29 s on one H200.", "HSE06 relaxation and search for lower states, in the DFT code, 3 runs (170 atoms): 1,441 to 4,589 s each on 16 vCPUs (AMD EPYC 9755, Intel Xeon 6975P-C).", "HSE06 relaxations and searches for lower states under strain of the perfect supercell, in the DFT code, 2 runs (170 atoms): 53 to 57 s each on one H200.", "HSE06 relaxations and searches for lower states under strain of the perfect supercell, in the DFT code (170 atoms): 91 s on one H100.", "HSE06 relaxations and searches for lower states under strain, in the DFT code, 3 runs (170 atoms): 7,604 to 20,037 s each on 16 vCPUs (AMD EPYC, Intel Xeon).", "DD-r²SCAN relaxation and search for lower states of the perfect supercell, in the DFT code (170 atoms): 42 s on one H200.", "DD-r²SCAN relaxation and search for lower states, in the DFT code, 3 runs (170 atoms): 47 to 76 s each on one H100.", "r²SCAN relaxation and search for lower states of the perfect supercell, in the DFT code (170 atoms): 139 s on 8 vCPUs (AMD EPYC).", "r²SCAN relaxation and search for lower states, in the DFT code, 3 runs (170 atoms): 203 to 1,841 s each on 8 vCPUs (AMD EPYC, Intel Xeon).", "HSEsol relaxation and search for lower states of the perfect supercell, in the DFT code (170 atoms): 41 s on one H100.", "HSEsol relaxation and search for lower states, in the DFT code, 3 runs (170 atoms): 50 to 77 s each on one H100."]}